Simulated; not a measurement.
{"formula": "K4EuGe2Se6", "space_group": "C2", "property": "Bader charges", "method": {"name": "r²SCAN+rVV10, with Bader's analysis of the density", "program": "our DFT code", "known_error": "In our tests on over 100 crystals, our DFT code's and VASP's mean charges of an element differed by 0.01 e in the median, and by about 0.3 e at most, in perchlorates, where our DFT code's match a calculation with all the electrons."}, "notes": ["A Bader charge is not an oxidation state: in a salt it's usually smaller, and in an alloy it also counts how the atoms share the space.", "Our own script averages the atoms' charges, and gives any maximum of the density on a bond between two like atoms of a non-metal or metalloid to those atoms.", "The remaining notes are on the crystal's structure and ground state.", "r²SCAN can make the volume of a compound of divalent Eu 5% too small.", "r²SCAN puts europium's filled 4f states too high, so the real gap may be much wider than r²SCAN's.", "r²SCAN+rVV10 can choose the wrong magnetic order, or give one to a crystal that really has none."], "caution": "The crystal's structure or ground state is in some doubt; see the notes after the results.", "structure": {"cell": {"a": 7.418, "b": 12.792, "c": 8.556, "beta": 106.7}, "sites": [["K", "2a", 0, 0, 0], ["K", "2a", 0, 0.3081, 0], ["K", "2a", 0, 0.6428, 0], ["K", "2b", 0, 0.1515, 0.5], ["Eu", "2b", 0, 0.482, 0.5], ["Ge", "4c", 0.0486, 0.8184, 0.6485], ["Se", "4c", 0.2129, 0.658, 0.728], ["Se", "4c", 0.2266, 0.8293, 0.2631], ["Se", "4c", 0.2487, 0.9655, 0.7334]], "relaxed_in": "r²SCAN+rVV10", "starting_structure": "a guess, made by putting other elements into another crystal's structure, and relaxing or resizing it with learned potentials"}, "values": {"mean_charges_e": {"K": 0.8, "Eu": 1.49, "Ge": 0.79, "Se": -1.05}, "mean_basin_volumes_Å3": {"K": 21.7, "Eu": 22.2, "Ge": 17.1, "Se": 40.9}}, "ground_state": {"method": "r²SCAN+rVV10", "program": "our DFT code", "energy_above_hull_meV_per_atom": 0, "magnetic_order": "ferromagnetic", "kind_of_order_is_decided_in_this_method": false}, "notes_on_the_results": {"notes": ["The remaining notes are on the crystal's structure and ground state.", "The magnetic order is undecided, since the lowest states are too close to rank with confidence. The spins lie 7.4 Å or more apart and hardly couple, so they would be paramagnetic at all but the lowest temperatures."]}, "run_times": {"this_property": ["Our DFT code, r²SCAN+rVV10 single point with Bader charges (13 atoms, 96 k-points, spin-polarised): 2.0 min on 16 vCPUs (Intel Xeon)."]}}